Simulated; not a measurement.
{"property": "nucleation of a metal on a surface: a small cluster, flat against heaped", "metal": "In", "atoms": 4, "substrate": "bare MgO(100)", "series": ["In clusters on bare MgO(100), by the number of atoms", "Clusters of 4 atoms on bare MgO(100), by the metal", "Clusters of 4 In atoms, by the substrate"], "slab": "The slab was cut from the bulk crystal, with 3 planes, of which the lowest is held. Its back is bare and relaxed. Its cell has 96 atoms.", "method": "Plane-wave PAW DFT, with a dipole correction, a 2×2 k-mesh shifted off Γ and 0.03 eV of Gaussian smearing, from which the energies are extrapolated to none. r²SCAN+rVV10 (cutoff 570 eV) chose the structures. PBEsol (510 eV) and rev-vdW-DF2 (510 eV) relaxed those again wherever they give a value, with no wider search. All are on r²SCAN+rVV10's lattice. HSE06+D3(BJ) (510 eV) gives single points on r²SCAN+rVV10's structures. In the DFT code each final energy had a search for lower electronic states with collinear spins, which doesn't try every magnetic order. There is no spin–orbit, zero-point or thermal term, and no vibrations were calculated. The free atom is in each method's lowest state, which needn't be the real atom's.", "search": "The learned potentials PET-MAD-S v1.6.0 and PET-OMat-S v1.0.0 (with D3) and a third one relaxed 450 random, grown and altered starts, and any that split or came within 4.3 Å of its periodic image was dropped. r²SCAN+rVV10 at 450 eV on a 1×1 k-mesh shifted off Γ began to relax 14 of their low structures, and went on with 5, of which 3 had the full settings. A potential also chose some of the relaxations' steps, but every structure here ends on DFT's own forces (at most 0.06 eV/Å, or 0.08 in the other relaxed methods).", "definitions": "A cluster is heaped if an atom sits on top of others, or stands over 1.2 Å above one and clearly further from the slab, so an upright one counts. Any other is called flat, and can be tilted, puckered or even three-dimensional. Either may be a saddle. One under which a bond of the slab has parted counts apart, as reacted. Reactions, alloying and defects weren't searched for. But for their difference, the energies are of the lower of flat and heaped, and a positive binding is a gain.", "known_errors": "This method missed our own marks against measurements. In r²SCAN+rVV10, dimers' binding on metals had a median error of 47% (0.09 eV; always guessing the measured median gives 34%), too strong in 6 of 14, with the right sign in 10 of 11 changes over 0.1 eV. Lone atoms' binding, nearly all on metals, had a median error of 26% (0.53 eV; always guessing the measured median gives 15%), too strong in 21 of 26, with the right sign in 48 of 62 changes over 0.1 eV. Whether the flat cluster of six is the lower gave the observed wetting in 50 of 59 pairs, and wrongly said 'wets' in 9 and 'does not wet' in 0, while guessing that metals alone are wetted gets 50. No nitride, silica or passivated face was among these. A search of twice the effort from another seed, on 25 random pairs of this sort, ended over 0.1 eV lower for 8 of 129 structures and as much higher for 1 (by at most 1.2 eV, or 11% of that one's binding against free atoms). It found 6 forms that the first hadn't, and missed 3. With a denser mesh (and a metal one layer thicker) or a wider sheet, the binding per atom of 12 clusters of four against free atoms moved by at most 0.09 eV (2%). Heaped less flat moved by at most 0.11 eV (10% of its mean size), but for one case whose new search missed the lowest heap, by 2.0 eV.", "energies_eV": {"heaped less flat, for the whole cluster (positive if flat is lower)": {"r²SCAN+rVV10": 1.09, "PBEsol": 0.98, "rev-vdW-DF2": 0.92, "HSE06+D3(BJ)": 1.14}, "binding per atom, against lone adatoms": {"r²SCAN+rVV10": 1.08, "PBEsol": 1.2, "rev-vdW-DF2": 1.06, "HSE06+D3(BJ)": 1.09}, "binding of the last atom, against a lone adatom": {"r²SCAN+rVV10": 2.01, "PBEsol": 2.24, "rev-vdW-DF2": 1.98}, "binding per atom, against free atoms": {"r²SCAN+rVV10": 1.97, "PBEsol": 1.97, "rev-vdW-DF2": 1.77, "HSE06+D3(BJ)": 2.02}, "binding against two clusters, of 2 and 2 atoms": {"r²SCAN+rVV10": 1.81, "PBEsol": 2.14, "rev-vdW-DF2": 1.88, "HSE06+D3(BJ)": 1.92}}, "agreement_on_the_sign": {"heaped less flat, for the whole cluster (positive if flat is lower)": "all 4 methods agree", "binding per atom, against lone adatoms": "all 4 methods agree"}, "structures_in_r²SCAN+rVV10": {"surface_cell_ang": [[11.87, 0.0], [0.0, 11.87]], "flat": {"shape": "planar", "raised_atoms": 0, "distances_between_neighbours_ang": [2.97, 2.97, 2.97, 2.97], "each_atom's_nearest_in_the_slab_ang": ["O 2.48", "O 2.48", "O 2.48", "O 2.48"], "heights_over_the_clean_slab's_highest_atom_but_H_ang": [2.51, 2.51, 2.51, 2.51], "largest_move_of_a_slab_atom_but_H_ang": 0.07, "bader_charge_e": -0.19, "atoms'_Hirshfeld_moments_muB": [0.0, 0.0, 0.0, 0.0], "moment_of_the_cell_muB": 0.0, "highest_filled_and_lowest_empty_level_on_the_mesh_from_the_vacuum_eV": [-4.22, -2.83], "binding_within_the_cluster_lifted_off_and_frozen_eV": 5.13, "binding_of_that_frozen_cluster_to_the_slab_eV": 2.76, "distance_to_its_periodic_image_ang": 8.9, "atoms_from_its_middle_ang": ["In -1.48 -1.48 0.00", "In 1.48 1.48 0.00", "In 1.49 -1.49 0.00", "In -1.49 1.49 0.00"], "nearest_slab_atoms_ang": ["O -1.49 -1.49 -2.48", "O 1.49 1.49 -2.48", "O -1.49 1.49 -2.48", "O 1.49 -1.49 -2.48", "Mg 0.00 0.00 -2.55", "Mg 3.03 0.00 -2.52", "Mg 0.00 -3.03 -2.52", "Mg 0.00 3.03 -2.52", "Mg -3.03 0.00 -2.52", "Mg 3.00 -3.00 -2.54", "Mg -3.00 3.00 -2.54", "Mg 3.00 3.00 -2.54", "Mg -3.00 -3.00 -2.54"]}, "heaped": {"shape": "three-dimensional", "raised_atoms": 1, "distances_between_neighbours_ang": [2.7, 3.12, 3.13, 3.18, 3.21], "each_atom's_nearest_in_the_slab_ang": ["Mg 4.79", "O 2.53", "O 2.53", "O 2.31"], "heights_over_the_clean_slab's_highest_atom_but_H_ang": [4.7, 2.57, 2.57, 2.35], "largest_move_of_a_slab_atom_but_H_ang": 0.07, "bader_charge_e": -0.16, "atoms'_Hirshfeld_moments_muB": [0.0, 0.0, 0.0, 0.0], "moment_of_the_cell_muB": 0.0, "highest_filled_and_lowest_empty_level_on_the_mesh_from_the_vacuum_eV": [-3.92, -2.86], "binding_within_the_cluster_lifted_off_and_frozen_eV": 4.67, "binding_of_that_frozen_cluster_to_the_slab_eV": 2.13, "distance_to_its_periodic_image_ang": 8.7, "atoms_from_its_middle_ang": ["In 0.05 -0.08 1.65", "In -2.11 -1.02 -0.48", "In 1.03 2.11 -0.48", "In 1.02 -1.01 -0.70"], "nearest_slab_atoms_ang": ["O 1.07 -1.06 -3.01", "O -1.88 -1.06 -3.00", "O 1.07 1.90 -3.00", "Mg -0.46 0.47 -3.07", "Mg 2.62 0.44 -3.07", "Mg -0.42 -2.61 -3.07", "Mg -3.43 0.45 -3.07", "Mg -0.44 3.44 -3.07", "Mg 2.59 -2.58 -3.09", "Mg -3.42 -2.55 -3.05", "Mg 2.57 3.43 -3.06"]}}, "states_in_HSE06+D3(BJ)": {"flat": {"moment_of_the_cell_muB": 0.0, "highest_filled_and_lowest_empty_level_on_the_mesh_from_the_vacuum_eV": [-4.22, -2.6]}, "heaped": {"moment_of_the_cell_muB": 0.0, "highest_filled_and_lowest_empty_level_on_the_mesh_from_the_vacuum_eV": [-3.96, -2.63]}, "clean slab": {"band_edges_from_the_vacuum_on_a_2x2_mesh_through_Gamma_eV": [-6.11, -1.22]}, "D3's_part_of_heaped_less_flat_which_can_jump_with_coordination_eV": 0.27}, "lone_adatom": {"binding_against_the_free_atom_eV": {"r²SCAN+rVV10": 0.89, "PBEsol": 0.77, "rev-vdW-DF2": 0.71, "HSE06+D3(BJ)": 0.93}, "in_r²SCAN+rVV10": {"each_atom's_nearest_in_the_slab_ang": ["O 2.39"], "heights_over_the_clean_slab's_highest_atom_but_H_ang": [2.48], "largest_move_of_a_slab_atom_but_H_ang": 0.09, "bader_charge_e": -0.04, "atoms'_Hirshfeld_moments_muB": [0.6], "moment_of_the_cell_muB": 1.0, "highest_filled_and_lowest_empty_level_on_the_mesh_from_the_vacuum_eV": [-3.09, -2.52]}}, "free_atom's_unpaired_electrons": {"r²SCAN+rVV10": 1.0, "PBEsol": 1.0, "rev-vdW-DF2": 1.0, "HSE06+D3(BJ)": 1.0}, "clean_slab_in_r²SCAN+rVV10": {"band_edges_from_the_vacuum_on_a_2x2_mesh_through_Gamma_eV": [-5.46, -1.36]}, "other_runs": "Those of the lone adatom, the clean slab and the other references are in this pair's record of two atoms, and each smaller cluster's in its own.", "run_times": ["relaxations with a learned potential, and not DFT, 5 runs (100 atoms): 1 to 15 s each on one shared H100.", "search for a cluster's structures on the learned potential PET-MAD-S v1.6.0 (100 atoms): 287 s on 8 vCPUs (Intel Xeon).", "search for a cluster's structures on the learned potential PET-OMat-S v1.0.0 (100 atoms): 259 s on 8 vCPUs (AMD EPYC).", "r²SCAN+rVV10 points of a first look at a cluster, in the DFT code, 7 runs (100 atoms): 147 to 395 s each on 8 vCPUs (AMD EPYC, AMD EPYC 9755, Intel Xeon).", "r²SCAN+rVV10 points of a first look at a cluster (first steps chosen on PET-MAD-S v1.6.0, corrected to them), in the DFT code, 5 runs (100 atoms): 275 to 466 s each on 8 vCPUs (AMD EPYC 9755, Intel Xeon).", "r²SCAN+rVV10 points of a first look at a cluster (first steps chosen on PET-OMat-S v1.0.0, corrected to them), in the DFT code, 2 runs (100 atoms): 151 to 201 s each on 8 vCPUs (AMD EPYC, AMD EPYC 9755).", "r²SCAN+rVV10 points that relax a cluster (first steps chosen on PET-OMat-S v1.0.0, corrected to them), in the DFT code, 2 runs (100 atoms): 32 to 613 s each on 8 vCPUs (AMD EPYC).", "r²SCAN+rVV10 points that relax a cluster (first steps chosen on PET-MAD-S v1.6.0, corrected to them), in the DFT code, 2 runs (100 atoms): 241 to 406 s each on 8 vCPUs (AMD EPYC).", "r²SCAN+rVV10 points that relax a cluster, in the DFT code (100 atoms): 46 s on 8 vCPUs (Intel Xeon).", "r²SCAN+rVV10 points that relax a cluster, with the search for lower states (first steps chosen on PET-OMat-S v1.0.0, corrected to them), in the DFT code (100 atoms): 385 s on 16 vCPUs (Intel Xeon).", "r²SCAN+rVV10 points that relax a cluster, with the search for lower states (first steps chosen on PET-MAD-S v1.6.0, corrected to them), in the DFT code (100 atoms): 543 s on 16 vCPUs (Intel Xeon).", "r²SCAN+rVV10 points that relax a cluster, with the search for lower states, in the DFT code (100 atoms): 339 s on 16 vCPUs (AMD EPYC).", "PBEsol points that relax a cluster, with the search for lower states (first steps chosen on PET-OMat-S v1.0.0, corrected to them), in the DFT code (100 atoms): 99 s on 16 vCPUs (AMD EPYC).", "rev-vdW-DF2 points that relax a cluster, with the search for lower states (first steps chosen on PET-OMat-S v1.0.0, corrected to them), in the DFT code (100 atoms): 293 s on 16 vCPUs (AMD EPYC).", "HSE06+D3(BJ) single point of a cluster on its slab, with the search for lower states, in the DFT code, 2 runs (100 atoms): 48 to 49 s each on one H100.", "r²SCAN+rVV10 single points of a cluster lifted off its slab, with the search for lower states, in the DFT code, 2 runs (4 atoms): 102 to 123 s each on 8 vCPUs (AMD EPYC).", "PBEsol points that relax a cluster, with the search for lower states (first steps chosen on PET-MAD-S v1.6.0, corrected to them), in the DFT code (100 atoms): 184 s on 16 vCPUs (AMD EPYC).", "rev-vdW-DF2 points that relax a cluster, with the search for lower states (first steps chosen on PET-MAD-S v1.6.0, corrected to them), in the DFT code (100 atoms): 220 s on 16 vCPUs (AMD EPYC)."]}